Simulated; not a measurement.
{"reaction": "Ta(CH3)3Cl2 + CH3C(O)OH → Ta(CH3C(O)O)(CH3)3Cl + HCl", "what": "Protolysis in the gas: the CH3C(O)O of CH3C(O)OH takes the place of Cl on Ta, and that leaves with its H.", "abbreviations": {"CH3C(O)O": "acetate"}, "about": "One reaction of two uncharged molecules in the gas. The first is a precursor for atomic layer or chemical vapour deposition, a fragment of one or the product of its earlier exchanges, and the other a co-reactant, etchant, by-product or radical that it may meet. Such reactions run where doses overlap, and are only analogues of those on a surface. The reaction was listed by rule, so the same pair may react faster in another way, and its molecules may never have been made. Each is taken as a monomer, though some, such as BH3 and many of Al's, dimerise. Formulas show which atoms are joined, and no multiple bonds.", "method": {"program": "PySCF 2.15.1, in Gaussian basis sets with density fitting. Elements beyond Kr have scalar-relativistic core potentials, and lighter ones no relativity.", "search": "The learned potential OrbMol-v2 searched each molecule's shapes, conformers and spins. It sought the path from random guesses with the bonds half made, and by drawing the free molecules together, and followed each saddle down on both sides. Isomers of one complex are taken to interconvert freely.", "structures": "The lowest few forms of each molecule and the lowest path's saddles were relaxed in ωB97X-D3(BJ), in def2-TZVP with def2-SVP on C and H. So were that path's intermediates, and the reactants' complex and the deepest one where the potential binds them by over 34 kJ/mol, in one whole spin. That functional also gave the harmonic vibrations (by finite differences), the dipoles, the Mayer bond orders and the Hirshfeld charges, whose free atoms are spherical, spin-restricted Hartree–Fock ones.", "energies": "Single points on those structures in def2-TZVPD, with no counterpoise correction. ωB97M-V is the main method, and each molecule has the spin that is lowest in it. Open shells are unrestricted, and so is a singlet saddle, pair's complex or molecule with a partly filled d shell, where ωB97X-D3(BJ) finds that lower. Those states were tested for stability only in that functional, from which the others start. The d⁰ molecules of Cr, Ru and Os were tested too, unless a doubt says otherwise, but are taken as open shells only where all four functionals prefer that by 8 kJ/mol or more, since exact exchange favours it. Other singlet molecules are restricted and untested. r²SCAN has no exact exchange, and usually puts barriers too low. Spin–orbit coupling is left out, but for the levels of free O, OH and halogen atoms, which are from separate first-order PBE0 runs in our DFT code.", "CCSD(T)": "On restricted Hartree–Fock orbitals with a frozen core, in def2-TZVPP, plus MP2's change on going to def2-QZVPP. It isn't extrapolated to a complete basis. Transition metals' outer s and p shells, and the d shells of Ga to Br and In to I, are correlated in these valence bases with no counterpoise correction, which overbinds their saddles and complexes (by up to 26 kJ/mol, or 39%, in a few tests in MP2).", "thermal_terms": "Ideal gases at 1 bar, of rigid rotors with unscaled harmonic vibrations, each in one conformer. The entropy of modes under about 100 cm⁻¹ is damped by Grimme's formula. All the methods share these terms.", "rates": "Transition-state theory from the free reactants over each saddle, with Eckart's tunnelling. That is in series with their meeting, as hard spheres 5 Å across, and with the products' parting, by detailed balance with such a meeting (or for a single product, with its falling apart at kT/h). They're forward rates, in the limit of high pressure, with any complex in a steady state. An error of 10 kJ/mol changes one eightfold at 300 °C. The shared entropies' error can be tenfold too, and isn't in the spread."}, "known_errors": ["Against measurements on small molecules, ωB97M-V missed three of our five marks. Its reaction enthalpies are off by 7 kJ/mol on average (8%) in 27 cases with no transition metal, which passed, and by 20 (24%) in 14 with one, which missed. Its 16 rates of abstraction are off threefold on average, which passed. Its 12 other rates are off twentyfold, and their changes between like cases by 106%, which missed. The worst are its only two of transition metals: Ti(NMe2)4 with NH3 is ten million times too slow, for no known reason, and Fe(CO)4 with H2, which changes spin, 20,000 times too fast. Its 20 activation energies are off by 7 kJ/mol (42%), which missed. In that order CCSD(T), which lacks that Ti case, is off by 6%, 16%, elevenfold, eightfold and 21%. Four more cases have no calculated rate. Nearly all the rates are of silanes and germanes, and none is of Mo, W, Ru, Rh or Ir, nor of an exchange between centres, a silylation, an addition to an oxo or a transfer of O.", "In 47 random cases with a rate, most of them small, a separate search from other random starts gave one over ten times higher in 1 (2%), by 300,000 times, and over ten times lower in 2.", "DFT refines only the potential's lowest saddle for a stage, unless that fails. "], "molecules": {"Ta(CH3)3Cl2": {"spin": "singlet", "reacting_bonds": ["Ta–Cl 2.33 Å, order 1.11"], "charges_e": ["Ta +0.68"], "dipole_D": 0.05, "symmetry_number": 6}, "CH3C(O)OH": {"spin": "singlet", "reacting_bonds": ["H–O 0.97 Å, order 0.95"], "dipole_D": 1.77, "symmetry_number": 1}, "Ta(CH3C(O)O)(CH3)3Cl": {"search": "This form is from a further search, which made its ligands change places. It's 3 kJ/mol under the first search's in ωB97M-V, from which the path was sought.", "spin": "singlet", "reacting_bonds": ["Ta–O 2.20 Å, order 0.54; summed over that group's 2 donor atoms, 1.08"], "charges_e": ["Ta +0.70"], "dipole_D": 3.96, "symmetry_number": 1}, "HCl": {"spin": "singlet", "reacting_bonds": ["H–Cl 1.28 Å, order 0.99"], "dipole_D": 1.26, "symmetry_number": 1}}, "reaction_enthalpy_at_298_K_kJ_mol": {"ωB97M-V": 2.2, "PW6B95-D3(BJ)": 7.7, "PBE0-D3(BJ)": 14.0, "r²SCAN-D4": 6.0, "CCSD(T)": -2.9, "range": "16.9 kJ/mol, of values near zero", "signs": "differ"}, "of_which_zero_point_kJ_mol": -8.9, "reaction_entropy_at_298_K_J_mol_K": -36.2, "ωB97M-V_reaction_free_energy_at_1_bar_kJ_mol": {"100 °C": 15.3, "200 °C": 18.1, "300 °C": 20.6, "400 °C": 22.9}, "paths": [{"whole_spin": "singlet", "tries": 128, "path": "The lowest found. A lower one may exist.", "stages": [{"saddle_between": "the reactants' complex and the products' complex, by descents on the potential, whose saddle is like this one", "imaginary_mode_cm-1": "123i", "enthalpy_over_the_free_reactants_at_298_K_kJ_mol": {"ωB97M-V": -8.7, "PW6B95-D3(BJ)": -2.2, "PBE0-D3(BJ)": -6.4, "r²SCAN-D4": -14.3, "range": "12.1 kJ/mol, of values near zero", "signs": "agree"}, "of_which_zero_point_kJ_mol": -6.9, "entropy_at_298_K_J_mol_K": -185.3, "parting": ["Ta–Cl 2.93 Å, order 0.34", "H–O 1.41 Å, order 0.24"], "forming": ["Ta–O 2.02 Å, order 0.73; summed over that group's 2 donor atoms, 0.76", "H–Cl 1.41 Å, order 0.71"], "charge_on_the_first_reactants_atoms_e": -0.02, "structure_Å": "Ta 0.00 0.00 0.00; C 1.16 1.73 -0.58; H 1.01 2.09 -1.61; H 2.23 1.60 -0.40; H 0.77 2.49 0.13; C -1.31 0.57 1.59; H -2.26 0.98 1.21; H -1.53 -0.31 2.23; H -0.83 1.33 2.23; C -0.56 -1.97 -0.68; H -0.91 -2.05 -1.72; H 0.22 -2.72 -0.52; H -1.41 -2.19 0.00; Cl 1.64 -0.70 -2.33; Cl 1.61 -0.79 1.44; C -2.84 1.35 -3.06; H -3.66 0.75 -2.65; H -2.93 2.36 -2.63; H -2.91 1.40 -4.15; C -1.53 0.75 -2.64; O -1.34 0.66 -1.36; O -0.70 0.37 -3.47; H 0.49 -0.18 -2.96"}], "lowest_complexes_found": [{"what": "the reactants' complex", "enthalpy_over_the_free_reactants_at_298_K_kJ_mol": {"ωB97M-V": -45.8, "PW6B95-D3(BJ)": -37.8, "PBE0-D3(BJ)": -38.4, "r²SCAN-D4": -42.0, "range": "8.0 kJ/mol, 20% of their mean size", "signs": "agree"}, "entropy_at_298_K_J_mol_K": -168.6, "parting": ["Ta–Cl 2.40 Å, order 0.92", "H–O 0.99 Å, order 0.90"], "forming": ["Ta–O 2.42 Å, order 0.25", "H–Cl 2.13 Å, order 0.13"], "charge_on_the_first_reactants_atoms_e": -0.15}]}], "rates": {"°C": [100, 200, 300, 400], "log10_rate_constant_cm3_per_molecule_and_s": {"ωB97M-V": [-14.9, -15.0, -15.0, -14.9], "PW6B95-D3(BJ)": [-15.8, -15.7, -15.6, -15.5], "PBE0-D3(BJ)": [-15.2, -15.2, -15.2, -15.1], "r²SCAN-D4": [-14.1, -14.3, -14.5, -14.5], "range": [1.7, 1.4, 1.1, 1.0]}, "ωB97M-V_log10_chance_per_collision": [-5.4, -5.5, -5.6, -5.6], "ωB97M-V_limited_at_300_°C_by": "a saddle", "ωB97M-V_tunnelling_factor_at_the_highest_saddle": [1.0, 1.0, 1.0, 1.0]}, "run_times": ["search over shapes, conformers and spins, with the learned potential OrbMol-v2, 4 runs (2 to 21 atoms): 10 to 84 s each on 4 vCPUs (AMD EPYC).", "ωB97X-D3(BJ) relaxations and vibrations, and single points in four functionals, in PySCF, 3 runs (15 to 21 atoms): 556 to 2,185 s each on 8 vCPUs (AMD EPYC, Intel Xeon).", "ωB97X-D3(BJ) relaxations and vibrations, and single points in four functionals, in PySCF, 2 runs (2 to 8 atoms): 8 to 142 s each on 4 vCPUs (AMD EPYC).", "search for a reaction's path, with the learned potential OrbMol-v2, 2 runs (23 atoms): 938 to 1,077 s each on 16 vCPUs (AMD EPYC).", "ωB97X-D3(BJ) saddle search and vibrations, and single points in four functionals, in PySCF (23 atoms): 2,500 s on 16 vCPUs (AMD EPYC).", "ωB97X-D3(BJ) relaxation of a complex, its vibrations, and single points in four functionals, in PySCF (23 atoms): 2,775 s on 16 vCPUs (Intel Xeon).", "CCSD(T) in a triple-zeta basis, and MP2 in that and a quadruple-zeta one, in PySCF (15 atoms): 2,307 s on 16 vCPUs (AMD EPYC).", "CCSD(T) in a triple-zeta basis, and MP2 in that and a quadruple-zeta one, in PySCF (8 atoms): 94 s on 8 vCPUs (AMD EPYC).", "search for forms with the ligands in other places, with the learned potential OrbMol-v2 (21 atoms): 55 s on 4 vCPUs (AMD EPYC).", "CCSD(T) in a triple-zeta basis, and MP2 in that and a quadruple-zeta one, in PySCF (21 atoms): 15,974 s on 32 vCPUs (AMD EPYC).", "CCSD(T) in a triple-zeta basis, and MP2 in that and a quadruple-zeta one, in PySCF (2 atoms): 4 s on 4 vCPUs (AMD EPYC)."]}